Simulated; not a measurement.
{"material": "I4/mmm Ba₂ZnN₂(101) on P-3m1 Nd₂O₂S(0001)", "family": "junctions of semiconductors and insulators", "design": {"substrate": "Nd2O2S", "film": "Ba2ZnN2", "fit": 1}, "method": "One abrupt interface between two stoichiometric slabs in vacuum, at 0 K, with the film strained to the substrate. Indices are on the axes of each space group's standard setting. Each crystal was relaxed beforehand in r²SCAN+rVV10 in VASP. The learned potential PET-MAD ranked its faces and endings, and with D3 chose the arrangement, and but for magnetic metals and some other magnets set the film's thinning and inner displacements and each slab's far face, which DFT holds as they are. r²SCAN+rVV10 in our DFT code (PAW, 480 eV, dipole correction) relaxed up to 6 Å on each side of the interface, and the same atoms of each slab alone, for up to three pairs of endings. The values are those of the pair with the highest work of separation less the cost of its two cuts, which is the potential's less what the bare slabs gain in DFT. Band edges are those of the unstrained bulk crystals in HSE06, plus any spin–orbit shift from r²SCAN in VASP, lined up by the atoms' potentials in each slab's middle, and followed to the interface along any field there.", "check_against_measurements": {"summary": "The valence offsets were compared with published measurements on 103 pairs, whatever face was measured, and the conduction offsets on 40, many of them derived from measured gaps. They were 0.91 and 0.93 eV off (root mean square). Half of the valence offsets were within 0.38 eV, but 19 missed by over 1 eV, and the worst by 3.9 eV. Sorted afterwards, those with a face that is said to be made neutral by a partly filled plane, or with a warning of a field, did no better than predicting no change, and those with a gap of over 6 eV were about 1.2 eV off. The work and the dipole are unchecked. About a fifth of the library was added after this comparison: most of its magnets, ordered alloys and semimetals, every crystal of over 24 atoms, and those with Pr, Nd or a noble gas.", "properties": {"valence offset": {"bar": "missed, with a mean error in a change of 0.92 eV, against a bar of 0.35 and 1.76 for predicting no change", "least_change_taken_as_resolved": "0.95 eV"}, "conduction offset": {"bar": "missed, with a mean error in a change of 0.70 eV, against a bar of 0.35 and 1.42 for predicting no change", "least_change_taken_as_resolved": "0.95 eV"}}}, "known_limit": "Our DFT code often warns that a k-mesh, which is shifted off Γ, lacks the crystal's symmetry. For 107 bulk crystals with that warning, the HSE06 gaps were within 0.1 eV of VASP's. Its effect on the slabs is untested.", "warnings": ["The 4f electrons of Nd are held in the core, as for a trivalent atom, by pslibrary's PAW files with an added f projector that was set by agreement with VASP.", "In real Nd₂O₂S, 4f levels can lie inside this gap, which may then be narrower by half an eV or more, and neither code has them.", "Nothing tests how far the two crystals would react in time, or whether this interface could be grown. Other faces, endings or oxygen contents can give very different values."], "caution": "Some of these results are doubtful; see the notes after them.", "substrate": {"formula": "Nd2O2S", "space_group": "P-3m1", "lattice_lengths_A": [3.958, 3.958, 6.808], "face": "(0001)", "cells_in_the_ending": 1, "outer_planes_before_relaxing": "O, Nd at 0.6 Å, S at 2.5 Å", "on_the_relaxed_bare_face": "each element's outermost atom lies at a depth of 0.0 Å for O, 0.6 Å for Nd and 2.5 Å for S", "hse06_gap_eV": 3.89, "r2scan_rvv10_gap_without_spin_orbit_coupling_eV": 3.18, "spin_orbit_coupling_included": true, "bare_ionisation_energy_eV": 5.62, "bare_electron_affinity_eV": 1.73}, "film": {"formula": "Ba2ZnN2", "space_group": "I4/mmm", "lattice_lengths_A": [4.146, 4.146, 12.914], "face": "(101)", "cells_in_the_ending": 1, "outer_planes_before_relaxing": "Ba, N at 0.8 Å, Zn at 1.4 Å, N at 1.9 Å", "on_the_relaxed_bare_face": "each element's outermost atom lies at a depth of 0.0 Å for Ba, 1.1 Å for N and 1.2 Å for Zn", "note": "The lattice lengths are the unstrained crystal's, and the bare levels the strained film's.", "hse06_gap_eV": 1.18, "r2scan_rvv10_gap_without_spin_orbit_coupling_eV": 0.67, "spin_orbit_coupling_included": true, "bare_ionisation_energy_eV": 1.91, "bare_electron_affinity_eV": 0.73}, "fit": "2 cells of Ba₂ZnN₂(101) on 4 of Nd₂O₂S(0001), with [010] along [11-20], in 54.3 Å² and 120 atoms; the film is strained by +1.1% and −4.5% in the plane and +1.4% along its normal", "values": {"valence_offset_eV": 0.85, "conduction_offset_eV": -1.86, "work_of_separation_J_per_m2": 0.82, "shortest_distance_across_A": 2.47, "interface_dipole_eV": -2.86, "alignment": "straddling (type I), with the lower conduction edge in Ba₂ZnN₂ and the higher valence edge in Ba₂ZnN₂"}, "standard_errors": {}, "definitions": {"valence_offset_eV": "The film's valence edge less the substrate's.", "conduction_offset_eV": "The film's conduction edge less the substrate's.", "work_of_separation_J_per_m2": "The energy to part the interface into two relaxed slabs, with the film still strained.", "shortest_distance_across_A": "The shortest distance between an atom of the substrate and one of the film.", "interface_dipole_eV": "How far joining raises the film's levels against the substrate's, from where a common vacuum level puts them."}, "search": ["the learned potential PET-MAD, with D3's dispersion, relaxed 32 placings, and has a work of separation of 0.81 J/m² for this one", "Nd₂O₂S ends, before relaxing and in one cell of its face, in O, Nd at 0.6 Å, S at 2.5 Å", "Ba₂ZnN₂ ends, before relaxing and in one cell of its face, in Ba, N at 0.8 Å, Zn at 1.4 Å, N at 1.9 Å", "the potential has no spin, and was given La in place of Nd"], "other_endings": [], "bonding": "shortest distance across 2.47 Å (N–Nd, the film's atom first); contacts within 1.17 times their covalent radii and 0.7 Å of both atoms' shortest: N–Nd 3.7 per nm² at 2.47 Å, Ba–O 7.4 per nm² at 2.66–2.74 Å", "structure": {"cell_A": [[3.958, 0.0, 0.0], [0.0, 13.709, 0.0], [0.0, 0.0, 57.6]], "symbols": "O Nd S Nd O O Nd S Nd O O Nd S Nd O O Nd S Nd O O Nd S Nd O O Nd S Nd O O Nd S Nd O O Nd S Nd O O Nd S Nd O O Nd S Nd O O Nd S Nd O O Nd S Nd O Ba N Zn N Ba Ba N Zn N Ba Ba N Zn N Ba Ba N Zn N Ba Ba N Zn N Ba Ba N Zn N Ba Ba N Zn N Ba Ba N Zn N Ba Ba N Zn N Ba Ba N Zn N Ba Ba N Zn N Ba Ba N Zn N Ba", "substrate_atoms": 60, "positions_from_the_learned_potential_A": [[3.95, 2.28, 7.05], [1.97, 1.14, 7.64], [3.95, 0.0, 9.64], [3.95, 2.28, 11.62], [1.98, 1.14, 12.29], [3.96, 2.28, 14.05], [1.98, 1.14, 14.66], [0.0, 0.0, 16.57], [3.96, 2.28, 18.48], [1.98, 1.14, 19.1], [3.96, 2.28, 20.85], [1.97, 1.13, 21.55], [3.92, 13.65, 23.57], [3.79, 2.31, 25.14], [1.85, 1.4, 26.22], [1.97, 5.71, 7.05], [3.95, 4.57, 7.64], [1.97, 3.43, 9.64], [1.97, 5.71, 11.62], [-0.0, 4.57, 12.29], [1.98, 5.71, 14.05], [-0.0, 4.57, 14.66], [1.98, 3.43, 16.57], [1.98, 5.71, 18.48], [-0.0, 4.57, 19.1], [1.98, 5.71, 20.85], [3.94, 4.59, 21.53], [1.89, 3.49, 23.43], [1.89, 5.82, 26.22], [3.77, 4.38, 26.27], [3.95, 9.14, 7.05], [1.97, 7.99, 7.64], [3.95, 6.86, 9.64], [3.95, 9.14, 11.62], [1.98, 8.0, 12.29], [3.96, 9.14, 14.05], [1.98, 8.0, 14.66], [-0.0, 6.85, 16.57], [3.96, 9.14, 18.48], [1.98, 8.0, 19.1], [3.96, 9.14, 20.85], [1.99, 7.98, 21.55], [0.03, 6.79, 23.58], [0.17, 9.15, 25.14], [2.12, 8.26, 26.24], [1.97, 12.56, 7.05], [3.95, 11.42, 7.64], [1.97, 10.28, 9.64], [1.97, 12.56, 11.62], [-0.0, 11.42, 12.29], [1.98, 12.57, 14.05], [-0.0, 11.42, 14.66], [1.98, 10.28, 16.57], [1.98, 12.57, 18.48], [-0.0, 11.42, 19.1], [1.98, 12.57, 20.85], [0.01, 11.44, 21.53], [2.06, 10.34, 23.43], [2.07, 12.67, 26.2], [0.19, 11.23, 26.25], [1.02, 4.88, 50.55], [1.02, 2.61, 49.41], [1.02, 0.82, 49.38], [2.99, 5.85, 49.03], [2.99, 3.37, 47.82], [1.02, 6.46, 46.69], [1.01, 4.06, 45.76], [1.01, 2.29, 45.29], [2.99, 7.44, 44.67], [2.99, 4.89, 43.91], [2.99, 0.98, 42.66], [1.02, 5.29, 41.88], [1.01, 3.58, 41.28], [1.01, 1.87, 40.67], [2.99, 6.17, 39.91], [2.99, 2.26, 38.65], [1.02, 6.57, 37.88], [1.01, 4.86, 37.28], [1.01, 3.15, 36.67], [1.01, 0.6, 35.9], [2.99, 3.54, 34.65], [2.99, 0.99, 33.88], [1.01, 6.14, 33.28], [1.12, 4.44, 32.61], [1.06, 1.86, 31.97], [3.12, 4.88, 30.61], [3.13, 2.19, 29.9], [1.1, 7.37, 29.24], [1.43, 5.71, 28.6], [1.11, 2.98, 28.24], [3.0, 11.73, 50.55], [2.99, 9.47, 49.41], [2.99, 7.67, 49.38], [1.01, 12.7, 49.03], [1.02, 10.22, 47.82], [3.0, 13.32, 46.69], [2.99, 10.92, 45.76], [2.99, 9.15, 45.29], [1.01, 0.59, 44.67], [1.01, 11.74, 43.91], [1.02, 7.84, 42.66], [2.99, 12.14, 41.88], [2.99, 10.43, 41.28], [2.99, 8.72, 40.67], [1.01, 13.03, 39.91], [1.02, 9.12, 38.65], [2.99, 13.42, 37.88], [2.99, 11.71, 37.28], [2.99, 10.0, 36.67], [2.99, 7.45, 35.9], [1.02, 10.4, 34.65], [1.02, 7.85, 33.88], [2.99, 12.99, 33.28], [2.87, 11.3, 32.61], [2.95, 8.71, 31.97], [0.9, 11.74, 30.64], [0.89, 9.07, 29.92], [2.9, 0.5, 29.22], [2.54, 12.56, 28.58], [2.9, 9.85, 28.24]], "relaxed_positions_A": [[3.95, 2.28, 7.05], [1.97, 1.14, 7.64], [3.95, 0.0, 9.64], [3.95, 2.28, 11.62], [1.98, 1.14, 12.29], [3.96, 2.28, 14.05], [1.98, 1.14, 14.66], [0.0, 0.0, 16.57], [3.96, 2.28, 18.48], [1.98, 1.14, 19.1], [3.96, 2.28, 20.85], [1.97, 1.13, 21.49], [3.92, 13.64, 23.49], [3.79, 2.31, 24.96], [1.87, 1.4, 26.03], [1.97, 5.71, 7.05], [3.95, 4.57, 7.64], [1.97, 3.43, 9.64], [1.97, 5.71, 11.62], [0.0, 4.57, 12.29], [1.98, 5.71, 14.05], [0.0, 4.57, 14.66], [1.98, 3.43, 16.57], [1.98, 5.71, 18.48], [0.0, 4.57, 19.1], [1.98, 5.71, 20.85], [3.94, 4.59, 21.47], [1.9, 3.48, 23.32], [1.89, 5.83, 26.0], [3.78, 4.41, 26.08], [3.95, 9.14, 7.05], [1.97, 7.99, 7.64], [3.95, 6.86, 9.64], [3.95, 9.14, 11.62], [1.98, 8.0, 12.29], [3.96, 9.14, 14.05], [1.98, 8.0, 14.66], [0.0, 6.85, 16.57], [3.96, 9.14, 18.48], [1.98, 8.0, 19.1], [3.96, 9.14, 20.85], [1.99, 7.98, 21.49], [0.04, 6.79, 23.49], [0.17, 9.16, 24.96], [2.09, 8.26, 26.04], [1.97, 12.56, 7.05], [3.95, 11.42, 7.64], [1.97, 10.28, 9.64], [1.97, 12.56, 11.62], [0.0, 11.42, 12.29], [1.98, 12.57, 14.05], [0.0, 11.42, 14.66], [1.98, 10.28, 16.57], [1.98, 12.57, 18.48], [0.0, 11.42, 19.1], [1.98, 12.57, 20.85], [0.01, 11.44, 21.47], [2.06, 10.33, 23.32], [2.07, 12.68, 25.98], [0.17, 11.27, 26.07], [1.01, 4.88, 50.4], [1.01, 2.61, 49.26], [1.01, 0.81, 49.23], [2.99, 5.85, 48.88], [2.99, 3.37, 47.67], [1.02, 6.46, 46.54], [1.01, 4.06, 45.6], [1.01, 2.29, 45.13], [2.99, 7.44, 44.52], [2.99, 4.89, 43.75], [2.99, 0.98, 42.5], [1.01, 5.29, 41.73], [1.01, 3.57, 41.13], [1.01, 1.87, 40.52], [2.99, 6.17, 39.75], [2.99, 2.26, 38.5], [1.01, 6.57, 37.73], [1.01, 4.86, 37.12], [1.01, 3.15, 36.51], [1.01, 0.6, 35.75], [2.99, 3.54, 34.5], [2.99, 0.99, 33.72], [1.01, 6.14, 33.12], [1.1, 4.43, 32.5], [1.06, 1.86, 31.79], [3.14, 4.88, 30.41], [3.12, 2.2, 29.74], [1.1, 7.37, 29.05], [1.46, 5.71, 28.43], [1.12, 2.99, 28.03], [2.99, 11.73, 50.4], [2.99, 9.47, 49.26], [2.99, 7.67, 49.23], [1.01, 12.7, 48.88], [1.01, 10.22, 47.67], [2.99, 13.32, 46.54], [2.99, 10.92, 45.6], [2.99, 9.15, 45.13], [1.01, 0.59, 44.52], [1.01, 11.74, 43.75], [1.01, 7.84, 42.5], [2.99, 12.14, 41.73], [2.99, 10.43, 41.13], [2.99, 8.72, 40.52], [1.01, 13.02, 39.75], [1.01, 9.12, 38.5], [2.99, 13.42, 37.73], [2.99, 11.71, 37.12], [2.99, 10.0, 36.51], [2.99, 7.45, 35.75], [1.01, 10.4, 34.5], [1.01, 7.85, 33.72], [2.99, 12.99, 33.12], [2.89, 11.29, 32.5], [2.94, 8.71, 31.79], [0.87, 11.74, 30.43], [0.88, 9.07, 29.75], [2.89, 0.5, 29.04], [2.5, 12.56, 28.41], [2.89, 9.86, 28.03]], "largest_force_eV_per_A": 0.058}, "notes_on_the_results": {"warnings": ["The slab of Nd₂O₂S carries a field, by which its levels are put 0.12 eV higher at the interface than in its middle. The values are less sure for that."]}, "run_times": ["structure search with the learned potential PET-MAD and D3 (120 atoms): 245 s on 16 vCPUs (AMD EPYC).", "r²SCAN+rVV10 potentials and edges of a bulk crystal in our DFT code, 2 runs (5 atoms): 5 to 6 s each on 16 vCPUs (AMD EPYC).", "HSE06 band edges of a bulk crystal in our DFT code (5 atoms): 36 s on 16 vCPUs (AMD EPYC).", "HSE06 band edges of a bulk crystal in our DFT code (5 atoms): 9 s on 16 vCPUs (Intel Xeon).", "r²SCAN+rVV10 relaxation of a slab in our DFT code, 2 runs (60 to 120 atoms): 111 to 1,259 s each on 16 vCPUs (Intel Xeon).", "r²SCAN+rVV10 single point of a slab in our DFT code, 3 runs (60 to 120 atoms): 31 to 439 s each on 16 vCPUs (AMD EPYC, Intel Xeon).", "r²SCAN+rVV10 relaxation of a slab in our DFT code (60 atoms): 119 s on 16 vCPUs (AMD EPYC)."]}